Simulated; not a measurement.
{"formula": "Na2SnSi2O7", "space_group": "P-1", "property": "orbital make-up of the electronic states", "method": {"name": "r²SCAN, with Löwdin's projections of the states", "program": "our DFT code", "known_error": "In our tests on 61 crystals, our DFT code and VASP agreed within 0.05 eV on a centre and 1 point on a share nine times in ten, but another choice of orbitals often changes a share by 10 to 60% of itself, and typically moves a centre by 0.1 eV, or by 0.3 for an early metal's d and 0.7 for a metal's p."}, "notes": ["Our DFT code projects the states on free atoms' orbitals, made orthogonal by Löwdin's method, and our own script averages over energy, so counts and shares are approximate.", "A shell's centre is the mean energy of the middle 80% of its filled states, over all its element's atoms, and its marks are the means around their 10% and 90% points. Its count includes its share of the bonds, so a formally empty shell has one too.", "What a shell has below the lowest energy that is counted, as in the 2s bands of N, O and F, is left out, so its count can be short.", "Energies are from the valence-band top, and states are counted down to −12 eV, or −17 for Sn 5s. A shell may have gaps between its marks, so its centre is a mean and needn't be a level. Weight in a distant band can pull a mark far out, and the centre too.", "The shares of the highest filled and the lowest empty state are means over any states that are degenerate with them. Those within 0.3 eV can differ, since a flatter band nearby can outweigh that state.", "These states are calculated without spin–orbit coupling, which would split Sn 5p.", "The remaining notes are on the crystal's structure and ground state.", "The gap in r²SCAN is typically 20 to 30% too narrow, by our tests."], "caution": "Some of these results are doubtful; see the notes after them.", "values": {"filled_shells": {"Sn 5s": {"electrons_per_atom": 0.6, "centre_eV": -7.09, "lower_mark_eV": -8.1, "upper_mark_eV": -4.2}, "Sn 5p": {"electrons_per_atom": 0.9, "centre_eV": -4.4, "lower_mark_eV": -6.1, "upper_mark_eV": -2.2}, "Si 3p": {"electrons_per_atom": 0.9, "centre_eV": -3.94, "lower_mark_eV": -6.2, "upper_mark_eV": -1.7}, "O 2p": {"electrons_per_atom": 5.2, "centre_eV": -2.3, "lower_mark_eV": -5.7, "upper_mark_eV": -0.4}}, "shares_within_0.3_eV_of_the_valence_band_top_percent": {"O 2p": 98, "the rest": 1}, "shares_within_0.3_eV_of_the_conduction_band_bottom_percent": {"Sn 5s": 22, "O 2p": 10, "the rest": 68}, "shares_of_the_highest_filled_state_percent": {"O 2p": 99, "the rest": 1}, "shares_of_the_lowest_empty_state_percent": {"Sn 5s": 20, "O 2p": 7, "the rest": 72}}, "structure": {"cell": {"a": 5.313, "b": 6.561, "c": 8.656, "alpha": 71.74, "beta": 86.82, "gamma": 85.62}, "sites": [["Na", "2i", 0.2311, 0.3471, 0.5024], ["Na", "2i", 0.2538, 0.1327, 0.9092], ["Sn", "2i", 0.2151, 0.7132, 0.7285], ["Si", "2i", 0.2244, 0.6393, 0.1438], ["Si", "2i", 0.3207, 0.939, 0.3362], ["O", "2i", 0.023, 0.4437, 0.739], ["O", "2i", 0.1234, 0.1306, 0.3451], ["O", "2i", 0.1339, 0.7182, 0.9584], ["O", "2i", 0.2775, 0.8749, 0.1687], ["O", "2i", 0.3019, 0.7199, 0.4905], ["O", "2i", 0.3866, 0.9961, 0.6855], ["O", "2i", 0.4776, 0.4911, 0.1922]], "relaxed_in": "r²SCAN", "starting_structure": "a guess, made by putting other elements into another crystal's structure, and relaxing or resizing it with learned potentials"}, "ground_state": {"method": "r²SCAN", "program": "our DFT code", "energy_above_hull_meV_per_atom": 0, "magnetic_order": "none"}, "notes_on_the_results": {"notes": ["The rest of the states lies in shells that aren't named, such as most elements' outer s, or in no orbital, as between the atoms. At the conduction-band bottom it is so large that the named shells are a poor description. Most metals' empty p shells aren't projected on, so their neighbours' counts and shares take in part of that weight."]}, "run_times": {"this_property": ["Our DFT code, r²SCAN single point with density of states (24 atoms, 60 k-points, 693-point k-mesh for the density of states): 95 s on 16 vCPUs (Intel Xeon)."]}}